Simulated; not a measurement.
{"property": "local vibrational modes of a defect", "host": "wurtzite AlN", "formula": "AlN", "defect": "an interstitial N paired with an interstitial N", "symbol": "N_i–N_i", "charge": "-1", "space_group_of_the_host": "P6_3mc", "series": ["Local modes of an interstitial N paired with another defect, in wurtzite AlN", "Local modes of N_i–N_i in wurtzite AlN, by charge", "Local modes of N_i–N_i(-1) across hosts"], "method": "Every value is calculated by DFT, and not measured, in the plane-wave PAW program VASP 6.6.1, and is in the meta-GGA r²SCAN unless it's under another method's name. The cell has 72 sites, on the lattice of r²SCAN in our DFT code, with one mean-value k-point, a cutoff of 500 eV and the PAW files Al and N_GW_new. Its charge has a uniform background, and its forces no correction for that. Each run began with a rough one in PBEsol, from neutral atoms, whose mismatch in charge can set off a BRMIX warning there. The form and spin that it starts from were the lowest at this charge in HSE06, in a search of many sites, shapes and spins in our DFT code, on an earlier build, in which this charge is stable for some Fermi levels. That leaves out states whose carrier spreads into the host's bands. Such a search misses a lower form in about 4% of cases. r²SCAN relaxed that start, and moved each light atom (N#2 and N#1) by ±0.02 Å along three axes. The other force constants began as the perfect supercell's in r²SCAN, with guessed springs for new bonds. Those that a local mode needs were then calculated, by further moves along it, until at least 95% of it lay along calculated moves. That analysis is by our own code. To compare methods, the screened hybrid HSE06 and the GGAs PBEsol and RPBE were each set to relax the defect in that cell, and to move it there along the highest of those modes, up to three (only the highest of a degenerate set), allowing for a small change in their shape. All keep that one lattice. Each method's own would change its values. There is no dispersion term, spin–orbit coupling, temperature or zero-point expansion of the lattice.", "lab_check": "For modes of heavier atoms, r²SCAN passed a check against 45 measured lines in semiconductors, with none in an oxide. It found no mode for one. Its harmonic values of the rest were 2.0% off on average and 9% at worst, and its changes between defects in one host were 8% off, with the right sign in 269 of the 270 that were over 3%. HSE06 was about 2% off, and PBEsol and RPBE 3 to 4% too low. Over both H and heavier atoms, 45 isotope shifts were 4.6% off. Most of the measured lines were read in abstracts, reviews and tables, and no mode in a gap of the host's bands was among them.", "known_error": "In 95 defects in oxides, nitrides and other crystals with wide gaps, a cell of about twice this size changed local modes by 0.5% on average and 2.6% at most, but for one that relaxed otherwise. A 2×2×2 k-mesh changed those of about 120 defects by 0.2% on average and 3% at most. Harder PAW files at 950 eV changed 115 defects' modes by 0.5% on average and 7% at most. Moving every atom changed three defects' by at most 0.2%. A mode near a band's edge can count as local in one cell and not in another, and one can be missed if it's weakly localised, above all in a gap, or if it lies mostly on a displaced neighbour. Under 1,000 cm⁻¹ HSE06's values, which come from its forces, are now and then rough. ", "definitions": "A local mode here lies outside the perfect crystal's phonon bands (over 1% above their top, or in a gap and 2.5% clear of them), and has at least 30% of its kinetic energy on the light atoms and their neighbours. The defect's other atoms may have modes of their own, which are given apart, and only where they were calculated and lie over 2% above the bands. The point group is that of the atoms within about 3 Å of the defect, to 0.05 Å. Modes that it makes degenerate are given as one, at their mean, since the cell's shape and its k-points can split them, and can lower the point group too. Wavenumbers are harmonic unless they're called anharmonic, and are for each element's commonest isotope. Whether a mode shows in infrared absorption or Raman scattering isn't calculated. A light atom's force constants and own wavenumbers are with every other atom held, along its three principal axes, and aren't lines of a spectrum. Its quartiles are those of the wavenumbers among which its kinetic energy along that axis is shared once all atoms move. Inside the host's bands these are rough, since they rest mostly on the perfect crystal's force constants, and are no sharp lines. A small v is a vacancy.", "notes": ["In the search this charge was stable over less than 0.15 eV of Fermi levels in HSE06 and not stable in r²SCAN, so it may not occur in equilibrium.", "The calculated moves show that the defect has a further mode above the host's bands. It has no value here, as it lies mostly on other atoms, or wasn't calculated in full."], "structure_in_r²SCAN": {"shape": "One N lies between the sites, with 1 N at 1.34 Å and 3 Al at 1.89 to 2.03 Å. One N lies 0.92 Å from a 4-fold site of N, with 2 N at 1.34 to 1.44 Å and 2 Al at 1.80 to 2.01 Å. Those two atoms are 1.34 Å apart. Of the host's other atoms, these have drawn apart: N–Al from 1.89 to 2.94 Å.", "point_group": "C1", "atoms_Å": {"N#1": "0.000 0.000 0.000", "N#2": "0.717 -0.203 1.108", "N#3": "1.435 -1.438 0.903", "Al#4": "1.284 1.355 1.801", "Al#5": "1.264 -0.969 -1.019", "Al#6": "-0.215 1.734 -0.765", "Al#7": "-0.285 -1.863 1.643", "Al#8": "-1.647 -0.853 -0.815", "N#9": "-0.303 2.087 1.170"}, "largest_force_left_eV/Å": 0.009}, "electrons_in_r²SCAN": {"net_spin_μB": 1, "moments_in_the_atoms'_spheres_μB": {"N#1": 0.39, "N#2": 0.15}, "least_gap_within_one_spin_at_the_k_point_eV": 2.26, "energies_of_other_net_spins_above_it_unrelaxed_eV": {"3 μB": 4.67}}, "top_of_the_host's_phonon_bands_in_r²SCAN": "898 cm⁻¹, from the force constants of a perfect cell of 160 sites. Those lack the long-range field of the longest longitudinal optical waves, which may lie higher, or in a gap. Without that field a gap among the optical bands can also close, and a mode in it then isn't listed.", "local_modes": [{"r²SCAN_wavenumber_cm⁻¹": 1264, "degeneracy": 1, "lies": "41% above the host's phonon bands", "motion": "It mainly stretches N#2–N#1.", "shares_of_its_kinetic_energy": {"N#1": 0.5, "N#2": 0.48}, "moves_for_a_longest_of_1": {"N#1": "-0.53 0.09 -0.84", "N#2": "0.51 0.15 0.83", "N#3": "0.04 -0.08 -0.02", "Al#4": "-0.02 -0.06 -0.01"}, "changes_of_bonds_with_those_moves": {"N#1–N#2": 1.94, "N#2–Al#4": -0.68, "N#2–Al#7": 0.19, "N#1–Al#6": -0.51, "N#1–Al#8": -0.76}, "direction_of_N#1's_move": "33° from the c axis", "isotopes_in_r²SCAN": [{"change": "¹⁵N in place of ¹⁴N at N#2 and N#1", "wavenumber_cm⁻¹": 1222, "shift_cm⁻¹": -41.9}], "by_method_cm⁻¹": {"r²SCAN": 1264, "HSE06": 1337, "PBEsol": 1275, "RPBE": 1245}, "methods'_range_as_%_of_their_mean": 7.2}, {"r²SCAN_wavenumber_cm⁻¹": 1119, "degeneracy": 1, "lies": "25% above the host's phonon bands", "motion": "It mainly stretches N#3–N#2.", "shares_of_its_kinetic_energy": {"N#2": 0.51, "N#3": 0.4, "Al#4": 0.03}, "moves_for_a_longest_of_1": {"N#1": "0.10 -0.07 0.15", "N#2": "-0.28 0.96 0.10", "N#3": "0.64 -0.62 -0.02", "Al#4": "-0.08 -0.13 -0.07", "Al#7": "-0.07 -0.03 0.02", "N#9": "0.04 -0.03 0.03"}, "changes_of_bonds_with_those_moves": {"N#1–N#2": -0.4, "N#2–N#3": 1.82, "N#2–Al#4": -0.94, "N#2–Al#7": 0.69, "N#1–Al#6": 0.11}, "direction_of_N#2's_move": "84° from the c axis", "isotopes_in_r²SCAN": [{"change": "¹⁵N in place of ¹⁴N at N#2 and N#1", "wavenumber_cm⁻¹": 1100, "shift_cm⁻¹": -19.1}, {"change": "¹⁵N in place of ¹⁴N at N#3", "wavenumber_cm⁻¹": 1105, "shift_cm⁻¹": -14.2}], "by_method_cm⁻¹": {"r²SCAN": 1119, "HSE06": 1178, "PBEsol": 1122, "RPBE": 1105}, "methods'_range_as_%_of_their_mean": 6.5}, {"r²SCAN_wavenumber_cm⁻¹": 989, "degeneracy": 1, "lies": "10% above the host's phonon bands", "shares_of_its_kinetic_energy": {"N#1": 0.3, "N#3": 0.28, "N#9": 0.2, "N#2": 0.1, "Al#4": 0.02}, "moves_for_a_longest_of_1": {"N#1": "0.43 -0.90 0.02", "N#2": "0.08 0.51 0.25", "N#3": "-0.72 0.24 -0.59", "Al#4": "-0.05 -0.17 -0.06", "Al#5": "-0.06 0.05 0.07", "Al#6": "-0.01 0.08 -0.04", "N#9": "0.01 0.77 0.29"}, "changes_of_bonds_with_those_moves": {"N#1–N#2": -0.22, "N#2–Al#4": -0.75, "N#2–Al#7": 0.38, "N#1–Al#5": -0.84, "N#1–Al#6": 0.97}, "direction_of_N#1's_move": "89° from the c axis", "isotopes_in_r²SCAN": [{"change": "¹⁵N in place of ¹⁴N at N#2 and N#1", "wavenumber_cm⁻¹": 977, "shift_cm⁻¹": -12.5}], "by_method_cm⁻¹": {"r²SCAN": 989, "HSE06": 994, "PBEsol": 962, "RPBE": 967}, "methods'_range_as_%_of_their_mean": 3.3}], "light_atoms_in_r²SCAN": [{"atom": "N#2", "neighbours_Å": {"N#1": 1.336, "N#3": 1.443, "Al#4": 1.796, "Al#7": 2.012}, "principal_axes": [{"axis": "0.30 0.63 0.72", "force_constant_eV/Å²": 51.8, "own_wavenumber_cm⁻¹": 1003, "quartiles_cm⁻¹": [630, 1120, 1260]}, {"axis": "-0.55 0.73 -0.41", "force_constant_eV/Å²": 38.8, "own_wavenumber_cm⁻¹": 868, "quartiles_cm⁻¹": [400, 800, 1120]}, {"axis": "0.78 0.27 -0.57", "force_constant_eV/Å²": 10.3, "own_wavenumber_cm⁻¹": 447, "quartiles_cm⁻¹": [350, 430, 460]}]}, {"atom": "N#1", "neighbours_Å": {"N#2": 1.336, "Al#5": 1.891, "Al#6": 1.907, "Al#8": 2.025}, "principal_axes": [{"axis": "0.54 -0.21 0.81", "force_constant_eV/Å²": 49.6, "own_wavenumber_cm⁻¹": 982, "quartiles_cm⁻¹": [450, 1120, 1260]}, {"axis": "-0.16 0.93 0.34", "force_constant_eV/Å²": 28.2, "own_wavenumber_cm⁻¹": 740, "quartiles_cm⁻¹": [550, 700, 950]}, {"axis": "0.82 0.32 -0.47", "force_constant_eV/Å²": 14.0, "own_wavenumber_cm⁻¹": 521, "quartiles_cm⁻¹": [390, 460, 580]}]}], "bonds_by_method_Å": {"N#1–N#2": {"r²SCAN": 1.336, "HSE06": 1.323, "PBEsol": 1.334, "RPBE": 1.344}}, "host_crystal": {"primitive_cell_Å": ["3.1071 0.0000 0.0000", "-1.5536 2.6908 0.0000", "0.0000 0.0000 4.9789"], "supercell_matrices": {"72 sites": [[-3, -1, -1], [3, 1, -1], [0, -3, 1]]}}, "run_times": ["r²SCAN relaxation, force constants and local modes, in VASP, in the small cell (74 atoms): 7,065 s on 16 vCPUs (Intel Xeon).", "HSE06 relaxation and displacements, in VASP, in the small cell (74 atoms): 1,727 s on 32 vCPUs (AMD EPYC).", "PBEsol relaxation and displacements, in VASP, in the small cell (74 atoms): 413 s on 16 vCPUs (Intel Xeon).", "RPBE relaxation and displacements, in VASP, in the small cell (74 atoms): 808 s on 16 vCPUs (Intel Xeon).", "r²SCAN single point at another spin, in VASP, in the small cell (74 atoms): 93 s on 16 vCPUs (Intel Xeon)."]}